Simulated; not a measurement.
{"formula": "FrCmO2", "space_group": "P6_3/mmc", "property": "effective masses", "method": {"name": "r²SCAN without spin–orbit coupling or phonons, as the bare bands' conductivity masses, averaged over each edge's carriers at 300 K", "program": "The DFT code and BoltzTraP2 26.3.1"}, "notes": ["A carrier's mass is the harmonic mean over directions.", "The distance to the next band is the least at one k-point, among the states within 0.1 eV of the edge.", "The masses are averaged over magnetic domains.", "The moments are held in their order, which a real crystal may have lost at 300 K. Another order, even of nearly the same energy, can halve or double a heavy mass.", "Values are capped at 50 mₑ. A heavier mass is only rough, and the interpolation's noise can make it far too light.", "In reality an actinide's 5f bands are much changed by spin–orbit coupling and by correlation, which are left out, so the figures for any edge that is made of them are only a rough guide.", "The remaining notes are on the crystal's structure and ground state.", "Nearly all the compounds of Cm and Fr from which the hull is built are copies of like elements' compounds, so a missing competing phase is likelier than usual.", "A non-collinear magnetic order, of which none was calculated, may be lower.", "The gap in r²SCAN is typically 20 to 30% too narrow, by our tests.", "With spin–orbit coupling a gap in r²SCAN is usually too narrow, so it needn't be nearer the real one than the gap without.", "r²SCAN can choose the wrong magnetic order, or give one to a crystal that really has none."], "caution": "Some of these results are doubtful; see the notes after them.", "structure": {"cell": {"a": 3.682, "c": 13.994}, "sites": [["Fr", "2c", "1/3", "2/3", 0.25], ["Cm", "2a", 0, 0, 0], ["O", "4f", "1/3", "2/3", 0.5823]], "relaxed_in": "r²SCAN", "starting_structure": "a guess, made by putting other elements into another crystal's structure, with its cell estimated from like compounds, by learned potentials and a fit to DFT's volumes"}, "values": {"electron_mass_mₑ": 0.46, "electron_masses_by_direction_mₑ": {"in the ab plane": 0.38, "along c": 0.8}, "electron_density_of_states_mass_mₑ": 1.1, "effective_density_of_conduction_states_at_300_K_per_cm3": 2.7e+19, "distance_to_the_next_conduction_band_of_its_spin_eV": 0.0, "hole_mass_mₑ": 9.0, "hole_masses_by_direction_mₑ": {"in the ab plane": 6.2, "along c": "over 50"}, "hole_density_of_states_mass_mₑ": 12, "effective_density_of_valence_states_at_300_K_per_cm3": 1.1e+21, "distance_to_the_next_valence_band_of_its_spin_eV": 0.0}, "ground_state": {"method": "r²SCAN", "program": "dft", "energy_above_hull_meV_per_atom": 0, "magnetic_order": "antiferromagnetic"}, "notes_on_the_results": {"notes": ["Holes: 6.22 mₑ in the ab plane and 100 along c, with a harmonic mean of 9.05. Their density-of-states mass, with all bands and valleys, is 12.3 mₑ. Two bands of one spin meet at the edge, to within 5 meV.", "HSE06 puts a band edge in another valley, so the masses may differ from these.", "The magnetic cell is twice as large as the crystal's primitive cell. That folds the bands, so the next band can be the same one, brought from another wavevector."], "on_the_method": {"known_error": "We have no test on magnets or on bands as narrow as its holes', whose masses depend strongly on the functional, and whose real carriers often hop as small polarons."}}, "run_times": {"this_property": ["r²SCAN single point with band energies, 7 runs (16 atoms, 150 k-points, spin-polarised): from 27 s (bands at 1 k-point) to 3.0 min (bands at 320 k-points) on 16 vCPUs (Intel Xeon), summing to 12 min.", "BoltzTraP2, band interpolation and Boltzmann transport (16 atoms, 20 bands, 666 irreducible k-points): 28 s on 4 vCPUs (AMD EPYC).", "Together these used 3.2 vCPU-hours."]}}